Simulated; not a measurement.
{"series": "Diffusion of Ag along grain boundaries of Au (fcc)", "what_changes": "the boundary", "about": "These values are gathered from the members' own records, and the series may have further members that aren't given here. A pair of members is compared in the methods that have both. The methods disagree on it if two put it in opposite orders, each by more than any stated margin, and it's otherwise too close to tell if one is within that margin. Signs are counted likewise. A percentage is null where the mean size is within the margin. Agreement between methods doesn't show that they're right.", "quantities": [{"quantity": "activation energy in the easiest direction, in eV", "methods_and_checks": ["r²SCAN forms and saddles in the DFT code, from a learned potential's search, with the other methods as single points on those structures, scaled to their own lattices. They're at 0 K, with one defect in a small periodic cell. Each activation energy counts from the lowest state in its own cell, so a boundary that binds the mover can have a higher one than the crystal and still carry more. H, B, C, N and O were made to travel only as interstitials. This sort missed its lab check, of activation energies in metals. Differences between guests in one metal were off by 0.41 eV, or 148% of their measured size. Differences between metals' self-diffusion were off by 0.50 eV, or 54% of their measured size. Most guests' measurements are of the triple product, which includes segregation, and were compared with the route's top over the guest in the perfect crystal. The median of three of our higher-energy boundaries stood for a polycrystal. Each was taken in its easiest direction, though a real polycrystal needs the harder ones too."], "members": [{"member": "Σ9 (221)[1-10] symmetric tilt boundary", "r²SCAN": 0.82, "PBEsol": 0.98, "RPBE": 0.71}, {"member": "Σ7 (321)[-111] symmetric tilt boundary", "r²SCAN": 0.74, "PBEsol": 0.93, "RPBE": 0.61}, {"member": "Σ5 (310)[001] symmetric tilt boundary", "r²SCAN": 0.7, "PBEsol": 0.82, "RPBE": 0.55}], "agreement": {"margin": 0.05, "all methods": {"on_each_member's_sign": {"agree": 3, "disagree": 0}, "on_each_pair's_order": {"agree": 1, "disagree": 0, "too_close_to_tell": 2}}, "PBEsol against r²SCAN": {"on_each_member's_sign": {"agree": 3, "disagree": 0}, "on_each_pair's_order": {"agree": 1, "disagree": 0, "too_close_to_tell": 2}, "mean_difference": 0.157, "mean_absolute_difference_as_percent_of_the_mean_size": 20.8, "mean_absolute_difference_in_changes_between_members_as_percent_of_their_mean_size": 58.3}, "RPBE against r²SCAN": {"on_each_member's_sign": {"agree": 3, "disagree": 0}, "on_each_pair's_order": {"agree": 2, "disagree": 0, "too_close_to_tell": 1}, "mean_difference": -0.13, "mean_absolute_difference_as_percent_of_the_mean_size": 17.3, "mean_absolute_difference_in_changes_between_members_as_percent_of_their_mean_size": 33.3}}}, {"quantity": "segregation energy of the lowest state, in eV (negative where it's bound)", "methods_and_checks": ["r²SCAN forms and saddles in the DFT code, from a learned potential's search, with the other methods as single points on those structures, scaled to their own lattices. They're at 0 K, with one defect in a small periodic cell. Each activation energy counts from the lowest state in its own cell, so a boundary that binds the mover can have a higher one than the crystal and still carry more. H, B, C, N and O were made to travel only as interstitials. This sort missed its lab check, of activation energies in metals. Differences between guests in one metal were off by 0.41 eV, or 148% of their measured size. Differences between metals' self-diffusion were off by 0.50 eV, or 54% of their measured size. Most guests' measurements are of the triple product, which includes segregation, and were compared with the route's top over the guest in the perfect crystal. The median of three of our higher-energy boundaries stood for a polycrystal. Each was taken in its easiest direction, though a real polycrystal needs the harder ones too."], "members": [{"member": "Σ9 (221)[1-10] symmetric tilt boundary", "r²SCAN": -0.03, "PBEsol": -0.03, "RPBE": -0.03}, {"member": "Σ7 (321)[-111] symmetric tilt boundary", "r²SCAN": -0.01, "PBEsol": 0.0, "RPBE": -0.01}, {"member": "Σ5 (310)[001] symmetric tilt boundary", "r²SCAN": -0.03, "PBEsol": -0.02, "RPBE": -0.05}], "agreement": {"margin": 0.05, "all methods": {"on_each_member's_sign": {"agree": 0, "disagree": 0, "too_close_to_tell": 3}, "on_each_pair's_order": {"agree": 0, "disagree": 0, "too_close_to_tell": 3}}, "PBEsol against r²SCAN": {"on_each_member's_sign": {"agree": 0, "disagree": 0, "too_close_to_tell": 3}, "on_each_pair's_order": {"agree": 0, "disagree": 0, "too_close_to_tell": 3}, "mean_difference": 0.00667, "mean_absolute_difference_as_percent_of_the_mean_size": null, "mean_absolute_difference_in_changes_between_members_as_percent_of_their_mean_size": null}, "RPBE against r²SCAN": {"on_each_member's_sign": {"agree": 0, "disagree": 0, "too_close_to_tell": 3}, "on_each_pair's_order": {"agree": 0, "disagree": 0, "too_close_to_tell": 3}, "mean_difference": -0.00667, "mean_absolute_difference_as_percent_of_the_mean_size": null, "mean_absolute_difference_in_changes_between_members_as_percent_of_their_mean_size": null}}}, {"quantity": "activation energy in the easiest direction less the perfect crystal's, in eV", "methods_and_checks": ["r²SCAN forms and saddles in the DFT code, from a learned potential's search, with the other methods as single points on those structures, scaled to their own lattices. They're at 0 K, with one defect in a small periodic cell. Each activation energy counts from the lowest state in its own cell, so a boundary that binds the mover can have a higher one than the crystal and still carry more. H, B, C, N and O were made to travel only as interstitials. This sort missed its lab check, of activation energies in metals. Differences between guests in one metal were off by 0.41 eV, or 148% of their measured size. Differences between metals' self-diffusion were off by 0.50 eV, or 54% of their measured size. Most guests' measurements are of the triple product, which includes segregation, and were compared with the route's top over the guest in the perfect crystal. The median of three of our higher-energy boundaries stood for a polycrystal. Each was taken in its easiest direction, though a real polycrystal needs the harder ones too."], "members": [{"member": "Σ9 (221)[1-10] symmetric tilt boundary", "r²SCAN": -0.16, "PBEsol": -0.32, "RPBE": -0.08}, {"member": "Σ7 (321)[-111] symmetric tilt boundary", "r²SCAN": -0.24, "PBEsol": -0.37, "RPBE": -0.19}, {"member": "Σ5 (310)[001] symmetric tilt boundary", "r²SCAN": -0.28, "PBEsol": -0.48, "RPBE": -0.24}], "agreement": {"margin": 0.05, "all methods": {"on_each_member's_sign": {"agree": 3, "disagree": 0}, "on_each_pair's_order": {"agree": 1, "disagree": 0, "too_close_to_tell": 2}}, "PBEsol against r²SCAN": {"on_each_member's_sign": {"agree": 3, "disagree": 0}, "on_each_pair's_order": {"agree": 1, "disagree": 0, "too_close_to_tell": 2}, "mean_difference": -0.163, "mean_absolute_difference_as_percent_of_the_mean_size": 72.1, "mean_absolute_difference_in_changes_between_members_as_percent_of_their_mean_size": 58.3}, "RPBE against r²SCAN": {"on_each_member's_sign": {"agree": 3, "disagree": 0}, "on_each_pair's_order": {"agree": 2, "disagree": 0, "too_close_to_tell": 1}, "mean_difference": 0.0567, "mean_absolute_difference_as_percent_of_the_mean_size": 25.0, "mean_absolute_difference_in_changes_between_members_as_percent_of_their_mean_size": 33.3}}}, {"quantity": "activation energy of that mover's dilute flux in the easiest direction less the perfect crystal's, in eV (with the segregation energy counted)", "methods_and_checks": ["r²SCAN forms and saddles in the DFT code, from a learned potential's search, with the other methods as single points on those structures, scaled to their own lattices. They're at 0 K, with one defect in a small periodic cell. Each activation energy counts from the lowest state in its own cell, so a boundary that binds the mover can have a higher one than the crystal and still carry more. H, B, C, N and O were made to travel only as interstitials. This sort missed its lab check, of activation energies in metals. Differences between guests in one metal were off by 0.41 eV, or 148% of their measured size. Differences between metals' self-diffusion were off by 0.50 eV, or 54% of their measured size. Most guests' measurements are of the triple product, which includes segregation, and were compared with the route's top over the guest in the perfect crystal. The median of three of our higher-energy boundaries stood for a polycrystal. Each was taken in its easiest direction, though a real polycrystal needs the harder ones too."], "members": [{"member": "Σ9 (221)[1-10] symmetric tilt boundary", "r²SCAN": -0.19, "PBEsol": -0.35, "RPBE": -0.11}, {"member": "Σ7 (321)[-111] symmetric tilt boundary", "r²SCAN": -0.25, "PBEsol": -0.37, "RPBE": -0.2}, {"member": "Σ5 (310)[001] symmetric tilt boundary", "r²SCAN": -0.31, "PBEsol": -0.5, "RPBE": -0.29}], "agreement": {"margin": 0.05, "all methods": {"on_each_member's_sign": {"agree": 3, "disagree": 0}, "on_each_pair's_order": {"agree": 2, "disagree": 0, "too_close_to_tell": 1}}, "PBEsol against r²SCAN": {"on_each_member's_sign": {"agree": 3, "disagree": 0}, "on_each_pair's_order": {"agree": 2, "disagree": 0, "too_close_to_tell": 1}, "mean_difference": -0.157, "mean_absolute_difference_as_percent_of_the_mean_size": 62.7, "mean_absolute_difference_in_changes_between_members_as_percent_of_their_mean_size": 58.3}, "RPBE against r²SCAN": {"on_each_member's_sign": {"agree": 3, "disagree": 0}, "on_each_pair's_order": {"agree": 3, "disagree": 0}, "mean_difference": 0.05, "mean_absolute_difference_as_percent_of_the_mean_size": 20.0, "mean_absolute_difference_in_changes_between_members_as_percent_of_their_mean_size": 50.0}}}]}